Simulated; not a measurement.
{"material": "P-3m1 GeSb₄Te₇(0001) on I-42d CuBSe₂(110)", "family": "junctions of semiconductors and insulators", "design": {"substrate": "CuBSe2", "film": "GeSb4Te7", "fit": 1}, "method": "Our DFT code. r²SCAN+rVV10 with PAW at 480 eV and a dipole correction, on two stoichiometric slabs that meet at one interface, in vacuum. A metal's slab is about 12 Å thick, and another's about 18 to 22 Å, or less in the densest crystals. The learned potential PET-MAD, with D3, thins the strained film, relaxes each slab's far face, and searches the placings of a few stored endings. It moves a magnetic metal, and some other magnets, only as a whole, and those thin as a usual metal does. For up to three pairs of endings, DFT then relaxes up to 6 Å on each side of the interface, with the rest of the film rigid, and the same atoms of each slab alone. The values are those of the pair with the highest work of separation less the cost of its two cuts, which is the potential's less what the bare slabs gain in DFT. Band edges are the unstrained bulk crystals' in HSE06, plus spin–orbit shifts from r²SCAN in VASP where an element is as heavy as Cu (in a magnet, only with Se, Br, Te or I). They are lined up by the atoms' potentials in each slab's middle, and followed to the interface along any field there. Where a metal's carriers enter r²SCAN's own bands, they are read just behind the relaxed atoms. The crystals were relaxed once beforehand in VASP's r²SCAN+rVV10, and PET-MAD ranked their faces.", "check_against_measurements": {"summary": "The valence offsets were compared with published measurements on 103 pairs, whatever face was measured, and the conduction offsets on 40, many of them derived from measured gaps. They were 0.91 and 0.93 eV off (root mean square). Half of the valence offsets were within 0.38 eV, but 19 missed by over 1 eV, and the worst by 3.9 eV. Sorted afterwards, those with a face that is said to be made neutral by a partly filled plane, or with a warning of a field, did no better than predicting no change, and those with a gap of over 6 eV were about 1.2 eV off. The work and the dipole are unchecked. About a fifth of the library was added after this comparison: most of its magnets, ordered alloys and semimetals, every crystal of over 24 atoms, and those with Pr, Nd or a noble gas.", "properties": {"valence offset": {"bar": "missed, with a mean error in a change of 0.92 eV, against a bar of 0.35 and 1.76 for predicting no change", "least_change_taken_as_resolved": "0.95 eV"}, "conduction offset": {"bar": "missed, with a mean error in a change of 0.70 eV, against a bar of 0.35 and 1.42 for predicting no change", "least_change_taken_as_resolved": "0.95 eV"}}}, "known_limit": "Our DFT code often warns that a k-mesh, which is shifted off Γ, lacks the crystal's symmetry. For 107 bulk crystals with that warning, the HSE06 gaps were within 0.1 eV of VASP's. Its effect on the slabs is untested.", "no_result": "The band edges of bulk GeSb₄Te₇ couldn't be calculated, so no DFT was run on the interface. The electrons did not reach self-consistency.", "run_times": ["r²SCAN+rVV10 potentials and edges of a bulk crystal in our DFT code, 2 runs (8 to 12 atoms): 9 to 17 s each on 16 vCPUs (AMD EPYC).", "HSE06 band edges of a bulk crystal in our DFT code, 2 runs (8 to 12 atoms): 15 to 36 s each on 16 vCPUs (AMD EPYC).", "structure search with the learned potential PET-MAD and D3 (204 atoms): 535 s on 16 vCPUs (AMD EPYC)."]}